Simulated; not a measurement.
{"formula": "Zr2MnAu", "space_group": "P4/mmm", "property": "magnetic ground state among collinear orders", "method": {"name": "r²SCAN", "program": "dft", "known_error": "On metals of V to Ni other than oxides and halides in our tests, it told rightly whether a magnet has a net moment or is an antiferromagnet in 82 of 96, made strong magnets' net moments 14% too large on average, and gave moments to 13 of 22 that have no magnetic order. Its competing phases and elements may have used any of our builds. Put on one zero, their energies agreed within 0.13 meV per atom in nine of ten, but about one magnetic run in fifty ended in another state."}, "notes": ["The moments are spins alone, and a site's is that within a sphere whose radius is about 0.4 of its atom's shortest bond.", "The values with spin–orbit coupling rest on a further run, with no atom moved and the spins started along c. All the others leave it out.", "The polarisation is averaged over about 0.1 eV.", "Moments that are too large can reverse the polarisation's sign, as they do in iron.", "In our tests r²SCAN made most magnetic metals' net moments too large, a few by over half. A weak moment can be several times too large, and even a large one may not be real."], "caution": "Some of these results are doubtful; see the notes after them.", "structure": {"cell": {"a": 3.146, "c": 7.82}, "sites": [["Zr", "2g", 0, 0, 0.2434], ["Mn", "1c", 0.5, 0.5, 0], ["Au", "1d", 0.5, 0.5, 0.5]], "relaxed_in": "r²SCAN", "starting_structure": "a guess, made by putting other elements into a known structure and scaling its cell"}, "values": {"magnetic_order": "ferrimagnetic", "kind_of_order_is_decided_in_this_method": true, "net_moment_μB_per_formula_unit": 1.9, "magnetisation_T": 0.29, "site_moments_μB": {"Zr": -0.55, "Mn": 3.65}, "spin_polarisation_at_fermi_level_percent": 14, "with_spin_orbit": {"sizes_of_spin_moments_μB": {"Zr": 0.55, "Mn": 3.64}, "net_spin_moment_μB_per_formula_unit": 1.9}, "without_it_on_the_same_k_points": {"sizes_of_spin_moments_μB": {"Zr": 0.55, "Mn": 3.65}, "net_spin_moment_μB_per_formula_unit": 1.91}, "list_of_orders": [{"order": "parallel spins on Mn with Zr opposed", "energy_meV_per_magnetic_atom": 0}, {"order": "spins opposed in none of the Mn–Mn pairs at 3.15 Å, none at 4.45 Å and half at 7.80 Å", "energy_meV_per_magnetic_atom": 6.8}, {"order": "spins opposed in none of the Mn–Mn pairs at 3.15 Å, none at 4.45 Å and all at 7.80 Å", "energy_meV_per_magnetic_atom": 18.7}, {"order": "spins opposed in half of the Mn–Mn pairs at 3.15 Å, half at 4.45 Å and none at 7.80 Å", "energy_meV_per_magnetic_atom": 338}, {"order": "spins opposed in all of the Mn–Mn pairs at 3.15 Å, none at 4.45 Å and none at 7.80 Å", "energy_meV_per_magnetic_atom": 447}]}, "ground_state": {"method": "r²SCAN", "program": "dft", "energy_above_hull_meV_per_atom": 63}, "notes_on_the_results": {"notes": ["By their coarse meshes of k-points, the list's energies can be several meV off.", "The crystal's relaxation moved far from the starting structure.", "This is the lowest state found from 13 collinear starts. The list's distances and energies, per Mn, are from rougher runs with fewer k-points, on the structure relaxed from parallel spins. With the two compared states relaxed and with the full k-points, the best other state of short period whose large spins aren't parallel (spins opposed in none of the pairs at 3.15 Å, none at 4.45 Å and all at 7.80 Å) lies 15.5 meV per Mn higher. An order that turns over less often, as with two layers up and two down, or unevenly, as with one spin in four, lies closer to parallel spins, at +7.8 meV per Mn with the full k-points, but isn't counted as the best other state. The list leaves out further states, from +351 up."]}}